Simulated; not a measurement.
{"property": "binding of a point defect to a dislocation", "host": "Cu", "host_structure": "fcc", "dislocation": "1/2⟨110⟩ edge dislocation", "burgers_vector": "1/2⟨110⟩, 2.52 Å long", "line": "⟨112⟩", "glide_plane": "{111}", "defect": "interstitial N", "series": ["Interstitials at the 1/2⟨110⟩ edge dislocation in Cu, by defect", "Interstitial N at the dislocations of Cu, by dislocation", "Interstitial N at the 1/2⟨110⟩ edge dislocation in fcc elements, by host"], "definition": "The defect's energy in the perfect crystal less that at its best place found at the core, each over the same cell without it, so that a positive value means attraction. The defect is defined by the atoms added and removed, and may take any shape.", "cell": "A periodic cell of 744 atoms, 8.7 Å long along the line, has two straight dislocations of opposite sign. Each lies 22 Å from the nearest other, and the cell was strained to cancel its mean normal stresses across the line, which leaves shear stresses of up to 0.7 GPa. Like dislocations repeat every 39 Å on a glide plane, which makes a split or spread core narrower than a lone one. One dislocation takes the defect.", "method": "Plane-wave PAW DFT in our DFT code, at 0 K, with no vibrations or spin–orbit coupling. Every run has a cutoff of 330 eV (the middle of its fade, and below the program's default for many elements), with our DFT code's larger frozen core for Cu, and Gaussian smearing of 0.25 eV. PBEsol relaxed the structures, at its own lattice. The values in r²SCAN and RPBE are single points on those, scaled to each one's own volume. Each supercell's energy follows our DFT code's search for lower electronic states, magnetic ones included. The reference is a perfect supercell of 288 atoms with the same length along the line. Forces are under 0.02 eV/Å, with the atoms over 10 Å across the line from the defect held, on a 1×1×2 k-mesh that is shifted by a quarter step. Half-shifted meshes of 2×2×7 and 3×3×7 in the two cells, run from the same moments with no new search, change PBEsol's binding by -0.01 eV, which is added to each method's value. They also decide between places within 0.08 eV.", "search": "At the core the learned potential PET-MAD made 72 relaxations, from unlike hollows and other places and from random leaps. DFT relaxed 4 structures: the lowest of those. The perfect crystal was searched likewise, with 1 in DFT.", "known_errors": "This kind of calculation narrowly missed its check against measurements. r²SCAN gave 9 of 13 bindings within a factor of 1.5 (median error 18%), while H in Al, N in Fe, O in Ta and Ag in Al were 36 to 70% too weak. Differences between like cases had 13 of 16 signs right, but a median error of 53%, where 50% was allowed. That covers only the hosts Al, Fe, Ni, Cu, Ag, Ta and W. In a test with embedded-atom potentials, this cell bound a vacancy 16% more strongly in Al and 26% more strongly in Cu than a cell over twice as wide. In 5 DFT repeats, a line at least half as long again changed the binding by 0.015 eV (3%) on average. In 11 random cases, a search twice as wide and from another seed changed none by over 0.03 eV (3%). On nine bindings in Al, Cu, Mo and W, eight of them in smaller cells, r²SCAN in VASP differed by 0.012 eV (2%) on average, and by at most 0.035 eV (9%). On 27 in Al, Nb and Ta it differed by 0.029 eV (4%) on average, and most for Fe, whose moments differed too: by 0.12 eV (14%) in Ta, and by 0.23 eV in Nb, where our DFT code found no binding. In 58 tests of r²SCAN, PBEsol and RPBE on small cells, these settings gave forces within 0.5% of those at 600 eV with the default cores.", "binding_energy_eV": {"PBEsol": 0.44, "r²SCAN": 0.45, "RPBE": 0.35}, "agreement": "All find attraction. They span 0.10 eV, or 24% of their mean size.", "by_place": {"about": "PBEsol's binding at each unlike place that it relaxed, on the relaxations' mesh, plus the finer meshes' change of the best place's binding. So the other rows can be 0.1 eV off.", "columns": ["x from the core's middle (Å)", "y", "the clean site's volume (% over the crystal's)", "nearest atoms", "binding (eV)"], "rows": [[-5.3, 2.3, 4.5, "6 Cu at 1.89–1.98 Å", 0.44], [-1.2, 0.4, 1.3, "6 Cu at 1.89–1.96 Å", 0.36], [2.7, 4.3, 3.3, "6 Cu at 1.90–1.94 Å", 0.31], [7.0, 0.5, 1.4, "6 Cu at 1.87–2.02 Å", 0.13]]}, "structures_in_PBEsol": {"about": "Of the main states. Atoms are given in Å from the guest, with z along the line, and at the core y normal to {111}. The crystal's nearest neighbours are 2.52 Å apart. An interstitial's clean site is the six nearest atoms of the clean cell. A Löwdin charge depends on its basis, and suits only a comparison of the two places.", "clean_core": {"atoms_unlike_the_crystal's_by_common_neighbour_analysis_in_4.36_ang_of_line": {"bcc": 2, "hcp": 10, "other": 8}}, "at_the_core": {"ang_from_the_core's_middle": 5.7, "side": "away from the extra half-plane (stretched)", "clean_site's_Voronoi_volume_percent_over_the_crystal's": 4.5, "nearest_atoms": "6 Cu at 1.89–1.98 Å", "host_atoms_that_moved_over_0.3_bonds": 0, "Lowdin_charge_e": -1.28, "moment_added_to_the_cell_muB": 0.0, "atoms": ["N 0.00 0.00 0.00", "Cu -0.16 -1.05 -1.57", "Cu 0.01 1.14 1.52", "Cu -1.51 -0.96 0.74", "Cu 1.40 1.06 -0.82", "Cu 1.43 -1.00 0.88", "Cu -1.38 1.14 -0.84", "Cu 0.05 3.12 -0.14", "Cu -0.04 -0.95 3.00", "Cu -0.71 -3.09 -0.24", "Cu 2.71 -1.00 -1.36", "Cu -0.01 1.06 -3.01", "Cu -2.69 1.20 1.37", "Cu 2.72 1.07 1.45", "Cu -2.82 -0.85 -1.53", "Cu 1.68 -3.08 -0.40", "Cu 0.47 -3.07 1.87"]}, "in_the_perfect_crystal": {"nearest_atoms": "6 Cu at 1.90–1.91 Å", "host_atoms_that_moved_over_0.3_bonds": 0, "Lowdin_charge_e": -1.28, "moment_added_to_the_cell_muB": 0.0, "atoms": ["N 0.00 0.00 0.00", "Cu 0.01 -1.11 -1.55", "Cu 0.00 1.11 1.55", "Cu -1.35 -1.10 0.77", "Cu 1.35 1.10 -0.77", "Cu -1.35 1.10 -0.77", "Cu 1.36 -1.10 0.77", "Cu 0.00 -1.04 2.94", "Cu 0.00 1.04 -2.93", "Cu -2.55 -1.04 -1.47", "Cu -2.56 1.04 1.47", "Cu 2.56 1.05 1.47", "Cu 0.00 -3.13 0.01", "Cu 2.56 -1.04 -1.47", "Cu 0.00 3.13 -0.01"]}}, "run_times": ["PBEsol relaxation of the host alone in the dipole's cell, with a search for lower electronic states, in our DFT code (744 atoms): 177 s on one H200.", "a search of a defect's sites and shapes, with the learned potential PET-MAD, 2 runs (288 to 744 atoms): 278 to 301 s each on 16 vCPUs (Intel Xeon).", "PBEsol relaxation of the defect in the dipole's cell, with a search for lower electronic states, in our DFT code, 3 runs (745 atoms): 166 to 174 s each on one H200.", "PBEsol relaxation of the defect in the dipole's cell, with a search for lower electronic states, in our DFT code (745 atoms): 187 s on one H100.", "PBEsol single point of the host alone in the dipole's cell, on a finer mesh, in our DFT code (744 atoms): 81 s on one H200.", "PBEsol single point of the defect in the dipole's cell, on a finer mesh, in our DFT code (745 atoms): 87 s on one H200.", "PBEsol single point of the defect in the dipole's cell, on a finer mesh, in our DFT code (745 atoms): 109 s on one H100.", "r²SCAN single point of the defect in the dipole's cell, with a search for lower electronic states, in our DFT code (745 atoms): 267 s on one H200.", "r²SCAN single point of the host alone in the dipole's cell, with a search for lower electronic states, in our DFT code (744 atoms): 252 s on one H200.", "RPBE single point of the defect in the dipole's cell, with a search for lower electronic states, in our DFT code (745 atoms): 159 s on one H200.", "RPBE single point of the host alone in the dipole's cell, with a search for lower electronic states, in our DFT code (744 atoms): 149 s on one H200.", "PBEsol relaxation of the host alone in the perfect supercell, with a search for lower electronic states, in our DFT code (288 atoms): 675 s on 16 vCPUs (AMD EPYC).", "PBEsol relaxation of the defect in the perfect supercell, with a search for lower electronic states, in our DFT code (289 atoms): 988 s on 16 vCPUs (AMD EPYC).", "PBEsol single point of the host alone in the perfect supercell, on a finer mesh, in our DFT code (288 atoms): 26 s on one H200.", "PBEsol single point of the defect in the perfect supercell, on a finer mesh, in our DFT code (289 atoms): 32 s on one H200.", "r²SCAN single point of the defect in the perfect supercell, with a search for lower electronic states, in our DFT code (289 atoms): 1,121 s on 16 vCPUs (AMD EPYC).", "r²SCAN single point of the host alone in the perfect supercell, with a search for lower electronic states, in our DFT code (288 atoms): 1,146 s on 16 vCPUs (AMD EPYC).", "RPBE single point of the defect in the perfect supercell, with a search for lower electronic states, in our DFT code (289 atoms): 868 s on 16 vCPUs (AMD EPYC).", "RPBE single point of the host alone in the perfect supercell, with a search for lower electronic states, in our DFT code (288 atoms): 707 s on 16 vCPUs (AMD EPYC)."]}